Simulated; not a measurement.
{"series": "Diffusion of S along the Σ13 (510)[001] symmetric tilt boundary of metals", "what_changes": "the host", "about": "These values are gathered from the members' own records, and the series may have further members that aren't given here. A pair of members is compared in the methods that have both. The methods disagree on it if two put it in opposite orders, each by more than any stated margin, and it's otherwise too close to tell if one is within that margin. Signs are counted likewise. A percentage is null where the mean size is within the margin. Agreement between methods doesn't show that they're right.", "quantities": [{"quantity": "activation energy in the easiest direction, in eV", "methods_and_checks": ["r²SCAN forms and saddles in the DFT code, from a learned potential's search, with the other methods as single points on those structures, scaled to their own lattices. They're at 0 K, with one defect in a small periodic cell. Each activation energy counts from the lowest state in its own cell, so a boundary that binds the mover can have a higher one than the crystal and still carry more. H, B, C, N and O were made to travel only as interstitials. This sort missed its lab check, of activation energies in metals. Differences between guests in one metal were off by 0.41 eV, or 148% of their measured size. Differences between metals' self-diffusion were off by 0.50 eV, or 54% of their measured size. Most guests' measurements are of the triple product, which includes segregation, and were compared with the route's top over the guest in the perfect crystal. The median of three of our higher-energy boundaries stood for a polycrystal. Each was taken in its easiest direction, though a real polycrystal needs the harder ones too."], "members": [{"member": "Cu (fcc)", "note": "For S as an interstitial, or on a site beside an interstitial Cu atom, at the boundary: in this narrow cell it can travel through its periodic image, by a closed row of displaced atoms or by leaving a part of itself behind, which is no lone defect's route. Such forms, and the hops whose proposed paths do so, were set aside. ", "r²SCAN": 0.72, "PBEsol": 0.62, "RPBE": 0.62}, {"member": "Mo (bcc)", "r²SCAN": 1.82, "PBEsol": 1.91, "RPBE": 1.62}], "agreement": {"margin": 0.05, "all methods": {"on_each_member's_sign": {"agree": 2, "disagree": 0}, "on_each_pair's_order": {"agree": 1, "disagree": 0}}, "PBEsol against r²SCAN": {"on_each_member's_sign": {"agree": 2, "disagree": 0}, "on_each_pair's_order": {"agree": 1, "disagree": 0}, "mean_difference": -0.005, "mean_absolute_difference_as_percent_of_the_mean_size": 7.5, "mean_absolute_difference_in_changes_between_members_as_percent_of_their_mean_size": 17.3}, "RPBE against r²SCAN": {"on_each_member's_sign": {"agree": 2, "disagree": 0}, "on_each_pair's_order": {"agree": 1, "disagree": 0}, "mean_difference": -0.15, "mean_absolute_difference_as_percent_of_the_mean_size": 11.8, "mean_absolute_difference_in_changes_between_members_as_percent_of_their_mean_size": 9.1}}}, {"quantity": "segregation energy of the lowest state, in eV (negative where it's bound)", "methods_and_checks": ["r²SCAN forms and saddles in the DFT code, from a learned potential's search, with the other methods as single points on those structures, scaled to their own lattices. They're at 0 K, with one defect in a small periodic cell. Each activation energy counts from the lowest state in its own cell, so a boundary that binds the mover can have a higher one than the crystal and still carry more. H, B, C, N and O were made to travel only as interstitials. This sort missed its lab check, of activation energies in metals. Differences between guests in one metal were off by 0.41 eV, or 148% of their measured size. Differences between metals' self-diffusion were off by 0.50 eV, or 54% of their measured size. Most guests' measurements are of the triple product, which includes segregation, and were compared with the route's top over the guest in the perfect crystal. The median of three of our higher-energy boundaries stood for a polycrystal. Each was taken in its easiest direction, though a real polycrystal needs the harder ones too."], "members": [{"member": "Cu (fcc)", "note": "For S as an interstitial, or on a site beside an interstitial Cu atom, at the boundary: in this narrow cell it can travel through its periodic image, by a closed row of displaced atoms or by leaving a part of itself behind, which is no lone defect's route. Such forms, and the hops whose proposed paths do so, were set aside. ", "r²SCAN": -1.2, "PBEsol": -1.06, "RPBE": -1.02}, {"member": "Mo (bcc)", "r²SCAN": -2.97, "PBEsol": -2.71, "RPBE": -2.63}], "agreement": {"margin": 0.05, "all methods": {"on_each_member's_sign": {"agree": 2, "disagree": 0}, "on_each_pair's_order": {"agree": 1, "disagree": 0}}, "PBEsol against r²SCAN": {"on_each_member's_sign": {"agree": 2, "disagree": 0}, "on_each_pair's_order": {"agree": 1, "disagree": 0}, "mean_difference": 0.2, "mean_absolute_difference_as_percent_of_the_mean_size": 9.6, "mean_absolute_difference_in_changes_between_members_as_percent_of_their_mean_size": 6.8}, "RPBE against r²SCAN": {"on_each_member's_sign": {"agree": 2, "disagree": 0}, "on_each_pair's_order": {"agree": 1, "disagree": 0}, "mean_difference": 0.26, "mean_absolute_difference_as_percent_of_the_mean_size": 12.5, "mean_absolute_difference_in_changes_between_members_as_percent_of_their_mean_size": 9.0}}}, {"quantity": "activation energy in the easiest direction less the perfect crystal's, in eV", "methods_and_checks": ["r²SCAN forms and saddles in the DFT code, from a learned potential's search, with the other methods as single points on those structures, scaled to their own lattices. They're at 0 K, with one defect in a small periodic cell. Each activation energy counts from the lowest state in its own cell, so a boundary that binds the mover can have a higher one than the crystal and still carry more. H, B, C, N and O were made to travel only as interstitials. This sort missed its lab check, of activation energies in metals. Differences between guests in one metal were off by 0.41 eV, or 148% of their measured size. Differences between metals' self-diffusion were off by 0.50 eV, or 54% of their measured size. Most guests' measurements are of the triple product, which includes segregation, and were compared with the route's top over the guest in the perfect crystal. The median of three of our higher-energy boundaries stood for a polycrystal. Each was taken in its easiest direction, though a real polycrystal needs the harder ones too."], "members": [{"member": "Cu (fcc)", "note": "For S as an interstitial, or on a site beside an interstitial Cu atom, at the boundary: in this narrow cell it can travel through its periodic image, by a closed row of displaced atoms or by leaving a part of itself behind, which is no lone defect's route. Such forms, and the hops whose proposed paths do so, were set aside. ", "r²SCAN": -0.76, "PBEsol": -1.0, "RPBE": -0.67}, {"member": "Mo (bcc)", "r²SCAN": -1.07, "PBEsol": -1.21, "RPBE": -1.13}], "agreement": {"margin": 0.05, "all methods": {"on_each_member's_sign": {"agree": 2, "disagree": 0}, "on_each_pair's_order": {"agree": 1, "disagree": 0}}, "PBEsol against r²SCAN": {"on_each_member's_sign": {"agree": 2, "disagree": 0}, "on_each_pair's_order": {"agree": 1, "disagree": 0}, "mean_difference": -0.19, "mean_absolute_difference_as_percent_of_the_mean_size": 20.8, "mean_absolute_difference_in_changes_between_members_as_percent_of_their_mean_size": 32.3}, "RPBE against r²SCAN": {"on_each_member's_sign": {"agree": 2, "disagree": 0}, "on_each_pair's_order": {"agree": 1, "disagree": 0}, "mean_difference": 0.015, "mean_absolute_difference_as_percent_of_the_mean_size": 8.2, "mean_absolute_difference_in_changes_between_members_as_percent_of_their_mean_size": 48.4}}}, {"quantity": "activation energy of that mover's dilute flux in the easiest direction less the perfect crystal's, in eV (with the segregation energy counted)", "methods_and_checks": ["r²SCAN forms and saddles in the DFT code, from a learned potential's search, with the other methods as single points on those structures, scaled to their own lattices. They're at 0 K, with one defect in a small periodic cell. Each activation energy counts from the lowest state in its own cell, so a boundary that binds the mover can have a higher one than the crystal and still carry more. H, B, C, N and O were made to travel only as interstitials. This sort missed its lab check, of activation energies in metals. Differences between guests in one metal were off by 0.41 eV, or 148% of their measured size. Differences between metals' self-diffusion were off by 0.50 eV, or 54% of their measured size. Most guests' measurements are of the triple product, which includes segregation, and were compared with the route's top over the guest in the perfect crystal. The median of three of our higher-energy boundaries stood for a polycrystal. Each was taken in its easiest direction, though a real polycrystal needs the harder ones too."], "members": [{"member": "Cu (fcc)", "note": "For S as an interstitial, or on a site beside an interstitial Cu atom, at the boundary: in this narrow cell it can travel through its periodic image, by a closed row of displaced atoms or by leaving a part of itself behind, which is no lone defect's route. Such forms, and the hops whose proposed paths do so, were set aside. ", "r²SCAN": -1.96, "PBEsol": -2.05, "RPBE": -1.68}, {"member": "Mo (bcc)", "r²SCAN": -4.04, "PBEsol": -3.92, "RPBE": -3.76}], "agreement": {"margin": 0.05, "all methods": {"on_each_member's_sign": {"agree": 2, "disagree": 0}, "on_each_pair's_order": {"agree": 1, "disagree": 0}}, "PBEsol against r²SCAN": {"on_each_member's_sign": {"agree": 2, "disagree": 0}, "on_each_pair's_order": {"agree": 1, "disagree": 0}, "mean_difference": 0.015, "mean_absolute_difference_as_percent_of_the_mean_size": 3.5, "mean_absolute_difference_in_changes_between_members_as_percent_of_their_mean_size": 10.1}, "RPBE against r²SCAN": {"on_each_member's_sign": {"agree": 2, "disagree": 0}, "on_each_pair's_order": {"agree": 1, "disagree": 0}, "mean_difference": 0.28, "mean_absolute_difference_as_percent_of_the_mean_size": 9.3, "mean_absolute_difference_in_changes_between_members_as_percent_of_their_mean_size": 0.0}}}]}